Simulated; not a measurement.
{"property": "how strain changes a point defect's energies", "host": "zinc-blende GaAs", "formula": "GaAs", "defect": "Zn on a site of Ga paired with a vacancy of As", "symbol": "Zn_Ga–v_As", "method": "Plane-wave PAW DFT, in a supercell of 256 sites with one k-point away from Γ, Gaussian smearing of 0.01 eV and no symmetry, at 0 K and without vibrations, dispersion or spin–orbit coupling. Each charge starts from its own lowest site, structure and spin, which a search of many sites, rebonded shapes and random moves had found in r²SCAN and HSE06, without strain and with an older build. Other low shapes or spins were tried again here, and any that came lower was taken. HSE06 relaxed the atoms to 0.005 eV/Å without strain, and to 0.01 at each strain of the series. DD-r²SCAN and r²SCAN each moved the atoms again, without strain. Each method has its own lattice and elastic constants, and its cutoff's middle is 390 eV in HSE06, 450 eV in DD-r²SCAN and 450 eV in r²SCAN. DD-r²SCAN is a dielectric-dependent global hybrid on r²SCAN, whose 8.6% of exact exchange is the inverse of r²SCAN's optical permittivity. G₀W₀ gives only the slope of the host's gap, on r²SCAN's orbitals and lattice and among 6×6×6 k-points, and warned that its gap or screening isn't converged. Each relaxed cell was searched for lower electronic states. A strained one starts from the unstrained structure and magnetic order, so another form may come lower under strain. Dipoles come from the stress less the perfect supercell's, averaged over the defect's own symmetry. Charged formation energies have Kumagai and Oba's correction, with r²SCAN's static permittivity and its slope in the strain. Their dipoles take the band edge's own slope, in place of the program's estimated offset.", "known_error": "Against measurements, and as a share of their mean size, HSE06 missed the volumes of 12 dopants in Si, Ge, GaAs and diamond by 20% on average, the pressure shifts of 16 levels in Si, Ge, GaAs and InP by 19%, and the traceless dipoles of 6 defects in Si and diamond by 26%, with every clear sign right. Most of those levels' shifts are largely the band's own. No other host was checked, and so no oxide or nitride.", "definitions": "Strain and stress are positive in tension. The conventional cell's a lies along x and its b in the plane of x and y, and tensors are listed as xx, yy, zz, yz, xz and xy. The elastic dipole is minus the formation energy's slope in the strain, with the atoms' chemical potentials fixed. The relaxation volume is that energy's slope in the pressure, where 1 Å³ is 6.24 meV/GPa. It's the crystal's change of volume at a fixed number of sites. An atom's listed neighbours are only its nearest, and may leave out bonds that are over about a tenth longer. So these volumes and the series leave out the new site that a vacancy's atom may take elsewhere, which its formation volume and enthalpy would include. A charged defect's values depend on where its electrons go, and have the Fermi level tied to the valence band's top unless they name the conduction band. Where a strain splits either edge, dipoles and slopes take its mean, while the series takes the highest valence state and the lowest conduction one. Under biaxial strain the crystal is a film on the named plane with a free face, and under uniaxial stress a bar along the named direction with free sides, both by linear elasticity. Slopes are for the printed orientation under each equivalent plane or direction. The series takes at each sign the one that lowers the energy most, as if the defect could turn. Each charge is oriented and turned by itself, so the difference of two charges' printed slopes needn't be a level's.", "notes": ["By the search it can also take the charge -2, at which it wasn't strained."], "host_crystal": {"space_group": "F-43m", "a_b_c_Å": {"HSE06": [5.684, 5.684, 5.684], "DD-r²SCAN": [5.658, 5.658, 5.658], "r²SCAN": [5.668, 5.668, 5.668]}, "volume_per_atom_Å3": {"HSE06": 22.95, "DD-r²SCAN": 22.64, "r²SCAN": 22.76}, "bulk_modulus_GPa": {"HSE06": 72, "DD-r²SCAN": 75, "r²SCAN": 72}, "elastic_constants_in_HSE06_GPa": {"C11": 117, "C12": 50, "C44": 60}, "band_gap_eV": {"HSE06": 1.28, "DD-r²SCAN": 1.4, "r²SCAN": 0.96}, "gap_under_pressure_meV_per_GPa": {"HSE06": 117.0, "DD-r²SCAN": 113.9, "r²SCAN": 110.7, "G₀W₀": 123.9}, "dipole_to_add_per_unit_charge_for_the_conduction_band_in_HSE06_eV": [8.4, 8.4, 8.4, 0.0, 0.0, 0.0]}, "states": [{"charge": 2, "net_spin_μB": 0, "structure_in_HSE06": {"point_group_within_0.04_Å": "3m", "in_words": "One Zn has 3 As at 2.39 Å, and lies 0.48 Å from a site of Ga, which in the perfect crystal has 4 neighbours at a mean 2.46 Å. A site of As, which in the perfect crystal has 4 neighbours at a mean 2.46 Å, is empty, with 1 Zn at 2.94 Å and 3 Ga at 3.01 Å from its middle. The host's other largest moves are Ga by 0.55 Å, Ga by 0.55 Å and Ga by 0.55 Å.", "nearest_atoms_Å": ["Zn -0.85 -0.85 0.85", "As -2.01 -2.01 -0.89", "As 0.89 -2.01 2.01", "As -2.01 0.89 2.01", "Ga 2.58 2.58 0.91", "Ga 2.58 -0.91 -2.58", "Ga -0.91 2.58 -2.58"]}, "Bader_charges_and_volumes_in_HSE06": "Zn +0.59 e and 20.0 Å³; the perfect host's As -0.82 e and 29.4 Å³; the perfect host's Ga +0.82 e and 16.5 Å³", "elastic_dipole_eV": {"HSE06": [9.5, 9.5, 9.5, 1.0, 1.0, -1.0], "DD-r²SCAN": [9.1, 9.1, 9.1, 1.0, 1.0, -1.0], "r²SCAN": [8.9, 8.9, 8.9, 0.9, 0.9, -0.9]}, "relaxation_volume_Å3": {"HSE06": 21.1, "DD-r²SCAN": 19.6, "r²SCAN": 19.8}, "relaxation_volume_with_the_Fermi_level_at_the_conduction_band_Å3": {"HSE06": 58.6, "DD-r²SCAN": 56.1, "r²SCAN": 55.2}, "slopes_of_the_formation_energy": {"meV_per_%_of_biaxial_strain": {"(0 0 1), (0 1 0), (1 0 0)": {"HSE06": -109, "DD-r²SCAN": -105, "r²SCAN": -102}}, "meV_per_%_of_strain_under_uniaxial_stress": {"[1 1 0], [1 0 -1], [0 1 -1]": {"HSE06": -43, "DD-r²SCAN": -42, "r²SCAN": -41}, "[1 -1 0], [0 1 1], [1 0 1]": {"HSE06": -64, "DD-r²SCAN": -61, "r²SCAN": -60}}}}, {"charge": 0, "net_spin_μB": 0, "structure_in_HSE06": {"point_group_within_0.04_Å": "m", "in_words": "One Zn has 3 As at 2.40 Å, and lies 0.37 Å from a site of Ga, which in the perfect crystal has 4 neighbours at a mean 2.46 Å. A site of As, which in the perfect crystal has 4 neighbours at a mean 2.46 Å, is empty, with 2 Ga at 2.03 Å, 1 Zn at 2.83 Å and 1 Ga at 2.88 Å from its middle. The host's other largest moves are Ga by 0.52 Å, Ga by 0.52 Å and Ga by 0.41 Å.", "nearest_atoms_Å": ["Zn 0.82 0.82 0.82", "Ga 0.24 -2.19 -1.87", "Ga -1.87 -2.19 0.24", "As 2.03 2.04 -0.85", "As 2.03 -0.86 2.03", "As -0.85 2.04 2.03", "Ga -2.48 0.85 -2.48"]}, "Bader_charges_and_volumes_in_HSE06": "Zn +0.58 e and 19.4 Å³", "elastic_dipole_eV": {"HSE06": [-5.8, -1.2, -5.8, -0.6, 5.0, -0.6], "DD-r²SCAN": [-6.2, -1.6, -6.2, -0.5, 5.0, -0.5], "r²SCAN": [-6.1, -1.8, -6.1, -0.5, 4.7, -0.5]}, "relaxation_volume_Å3": {"HSE06": -9.5, "DD-r²SCAN": -10.0, "r²SCAN": -10.4}, "slopes_of_the_formation_energy": {"meV_per_%_of_biaxial_strain": {"(0 0 1), (1 0 0)": {"HSE06": 21, "DD-r²SCAN": 25, "r²SCAN": 27}, "(0 1 0)": {"HSE06": 107, "DD-r²SCAN": 111, "r²SCAN": 107}}, "meV_per_%_of_strain_under_uniaxial_stress": {"[1 1 0], [0 1 1]": {"HSE06": 16, "DD-r²SCAN": 18, "r²SCAN": 18}, "[1 -1 0], [0 1 -1]": {"HSE06": 4, "DD-r²SCAN": 7, "r²SCAN": 9}, "[1 0 -1]": {"HSE06": 103, "DD-r²SCAN": 105, "r²SCAN": 101}, "[1 0 1]": {"HSE06": 2, "DD-r²SCAN": 4, "r²SCAN": 4}}}}], "levels": [{"transition": "(+2/0)", "above_the_valence_band_eV": {"HSE06": 0.34, "DD-r²SCAN": 0.25, "r²SCAN": 0.05}, "growth_of_its_distance_from_the_valence_band_meV_per_GPa": {"HSE06": -96, "DD-r²SCAN": -92, "r²SCAN": -94}, "growth_of_its_distance_from_the_conduction_band_meV_per_GPa": {"HSE06": 213, "DD-r²SCAN": 206, "r²SCAN": 205}}], "agreement_of_the_methods": "Each of the defect's volumes and slopes has 3 methods. Of the 13 that aren't close to zero, they agree on every sign, and their range is a median 6% of the largest size. They agree on the order of the charges' volumes.", "series_in_HSE06": {"hydrostatic_pressure": {"volume_change_%": [-1.5, 0.0, 1.5], "pressure_GPa": [1.12, 0.0, -1.04], "band_gap_eV": [1.413, 1.285, 1.158], "charge_+2": {"change_in_formation_energy_meV": [138, 0, -142], "the_same_at_the_conduction_band_meV": [395, 0, -395], "mean_distance_from_Zn_to_its_3_nearest_As_Å": [2.379, 2.389, 2.4], "mean_distance_from_an_empty_site_of_As_to_its_neighbours_Å": [2.961, 2.995, 3.026]}, "charge_0": {"change_in_formation_energy_meV": [-74, 0, 56], "mean_distance_from_Zn_to_its_3_nearest_As_Å": [2.388, 2.398, 2.407], "mean_distance_from_an_empty_site_of_As_to_its_neighbours_Å": [2.398, 2.44, 2.482]}, "(+2/0)_above_the_valence_band_eV": [0.238, 0.344, 0.443]}, "biaxial_strain_on_(0 0 1)_unless_another_is_named": {"strain_%": [-2.0, -1.0, 0.0, 1.0, 2.0], "stress_GPa": [-2.67, -1.29, 0.0, 1.2, 2.32], "volume_change_per_unit_strain": 1.15, "band_gap_eV": [1.392, 1.342, 1.285, 1.114, 0.947], "rise_of_the_valence_top_beyond_its_mean_slope_meV": [82, 39, 0, 72, 141], "what_spin–orbit_coupling_would_add_to_that_rise_meV": [1, 1, 0, -29, -48], "charge_+2": {"change_in_formation_energy_meV": [333, 174, 0, 25, 24], "the_same_at_the_conduction_band_meV": [547, 289, 0, -316, -651], "mean_distance_from_Zn_to_its_3_nearest_As_Å": [2.373, 2.381, 2.389, 2.398, 2.407], "mean_distance_from_an_empty_site_of_As_to_its_neighbours_Å": [2.944, 2.969, 2.995, 3.02, 3.045]}, "charge_0": {"plane": ["(0 1 0)", "(0 1 0)", null, "(0 0 1)", "(0 0 1)"], "change_in_formation_energy_meV": [-270, -120, 0, 10, -2], "mean_distance_from_Zn_to_its_3_nearest_As_Å": [2.382, 2.39, 2.398, 2.405, 2.413], "mean_distance_from_an_empty_site_of_As_to_its_neighbours_Å": [2.402, 2.417, 2.44, 2.475, 2.511]}, "(+2/0)_above_the_valence_band_eV": [0.043, 0.197, 0.344, 0.336, 0.331]}, "uniaxial_stress_along_[1 1 0]_unless_another_is_named": {"strain_%": [-1.0, 0.0, 1.0], "stress_GPa": [-1.25, 0.0, 1.19], "volume_change_per_unit_strain": 0.56, "band_gap_eV": [1.27, 1.285, 1.2], "rise_of_the_valence_top_beyond_its_mean_slope_meV": [59, 0, 34], "what_spin–orbit_coupling_would_add_to_that_rise_meV": [-24, 0, -7], "charge_+2": {"direction": ["[1 1 0]", null, "[1 -1 0]"], "change_in_formation_energy_meV": [156, 0, 0], "the_same_at_the_conduction_band_meV": [127, 0, -169], "mean_distance_from_Zn_to_its_3_nearest_As_Å": [2.387, 2.389, 2.396], "mean_distance_from_an_empty_site_of_As_to_its_neighbours_Å": [2.983, 2.995, 3.007]}, "charge_0": {"direction": ["[1 0 -1]", null, "[1 0 1]"], "change_in_formation_energy_meV": [-109, 0, -5], "mean_distance_from_Zn_to_its_3_nearest_As_Å": [2.391, 2.398, 2.399], "mean_distance_from_an_empty_site_of_As_to_its_neighbours_Å": [2.44, 2.44, 2.457]}, "(+2/0)_above_the_valence_band_eV": [0.212, 0.344, 0.342]}}, "run_times": ["r²SCAN relaxation and search for lower states of the perfect supercell, in the DFT code (256 atoms): 281 s on 32 vCPUs (AMD EPYC).", "r²SCAN relaxation, in the DFT code, 4 runs (255 atoms): 331 to 865 s each on 16 vCPUs (AMD EPYC 9755, Intel Xeon 6975P-C).", "HSE06 relaxation and search for lower states of the perfect supercell, in the DFT code (256 atoms): 90 s on one H200.", "HSE06 relaxation and search for lower states, in the DFT code, 2 runs (255 atoms): 96 to 99 s each on one H100.", "HSE06 relaxations and searches for lower states under strain of the perfect supercell, in the DFT code, 7 runs (256 atoms): 164 to 315 s each on one H200.", "HSE06 relaxations and searches for lower states under strain, in the DFT code, 2 runs (255 atoms): 717 to 739 s each on one H100.", "DD-r²SCAN relaxation and search for lower states of the perfect supercell, in the DFT code (256 atoms): 122 s on one H200.", "DD-r²SCAN relaxation and search for lower states, in the DFT code, 2 runs (255 atoms): 128 to 142 s each on one H100.", "r²SCAN relaxation and search for lower states, in the DFT code, 2 runs (255 atoms): 517 to 717 s each on 32 vCPUs (AMD EPYC 9755)."]}